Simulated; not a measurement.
{"film": "amorphous In–Ga–Zn oxide (In:Ga:Zn = 1:1:4)", "defect": "one F in place of an O", "series": "F atoms in place of O in amorphous In–Ga–Zn oxide (In:Ga:Zn = 1:1:4), from site to site", "method": "Plane-wave PAW DFT in our DFT code, at the one k-point (¼, ¼, ¼) and at the film's own fixed lattice. r²SCAN found the structures, with the middle of a smooth cutoff at 330 eV in the searches and then at 540 eV. HSE06, DD-PBE0 and HISS are single points at those structures, at 510 eV. DD-PBE0 has 1/ε∞ = 0.272 of exact exchange, by the film's calculated ε∞, and HISS is a double range-separated hybrid. An even number of electrons was relaxed without spin, and then tested for a lower magnetic state in r²SCAN, but not in the hybrids. \"HSE06, relaxed\" is no single point, but has each structure converged again in HSE06. At each charge DFT relaxed starting structures about the site. Where a first round of those gave a form of the wanted sort, with an even number of electrons, a learned potential proposed more. The lowest form of that sort was taken, which needn't be the lowest in the cell. Where hops were searched, it then settled, step by step, into any lower minimum that it reaches with its charge kept, either over less than 0.2 eV or, if that minimum is no hop away, by a way no higher than its lowest hop. The film wasn't annealed about it. At +1 it's the ion F⁻ at the chosen O's site, or within 2.5 Å of it. At −1, r²SCAN searched for a form that traps two further electrons on metals, of which one lies within 4.2 Å of that site or of the ion. Where there is none, or the level (+1/−1) lies over the conduction edge, it's a shallow donor as far as this search shows, and any such trap is at most metastable. Its starts had the ion at or beside its site, so that form and level are for an ion that has had no time to diffuse away. Parting into a neutral vacancy and a distant ion is often lower, and is estimated apart, where both were calculated. That adds the vacancy's formation energy to that of the added ion that is its cell's lowest in r²SCAN, with no interaction or barrier. Charge 0 wasn't searched, since all three traps of one electron that we tested gave it to the band in a larger cell. A hop moves the defect by over 1.5 Å, or changes which anions are bonded to each other. It keeps its charge all the way, and in r²SCAN has a barrier back of at least 0.15 eV. Ways on which the charge leaves for a band weren't aimed at, and don't count. A move of under 2.5 Å counts only if the ion both loses a metal and gains one. Changing places with an O was hardly searched. A hop may only cross the void that it's in, and leaving that can take several times as much, so the lowest doesn't show how mobile it is. Its hops were aimed at places between the film's atoms. Most leave its own site vacant, though an O may move in. Those by way of a second vacancy, which may be far lower, weren't searched. A hop's barrier is r²SCAN's highest saddle over the start, with no zero-point energy or correction for images. Where it has several, those within 0.1 eV of that one were tested too, and some lower ones, as where its prefactor is large. Its rate adds the waiting time over any of them that lengthens the wait by a quarter or more in some method. An untested one may still be the slowest. A rate is along that one way, and counts no time in any minimum but the start. A hop's end may fall further. A single hop may be undone, so these aren't the activation energies of diffusion. Climbing-image nudged elastic bands (NEBs) ran towards the likeliest neighbouring minima. A saddle was sought at each hump, and any that converged was relaxed down both sides, until saddles, or NEBs with no hump, joined the two ends, or a few rounds had run. The lowest hops found are given, with each sort of end in turn. Rates are from harmonic transition-state theory with quantum modes and no thermal expansion, times Skodje and Truhlar's tunnelling factor for a parabolic barrier. A prefactor is one saddle's rate divided by exp(−barrier/kT), so it includes the zero-point energy, which the barrier leaves out. Every method's rate has r²SCAN's prefactor, in which any other mode within 15 cm⁻¹ of zero counts as 15. The modes are the whole cell's, at the lower cutoff. Structures and charges are r²SCAN's. A way that was still unjoined after a few rounds of NEBs was dropped, unless those put it under every joined hop, in which case more were run. In, Ga and Zn count as bonded to O, F or N within 2.65, 2.35 and 2.5 Å, and to Cl within 0.35 more. Two anions are bonded within 2.1 Å, or 2.3 with Cl. A metal's count of O leaves out an added O₂. Its bond to O is broken or made if it passes that length by 0.15 Å on both sides.", "film's_making": "The film is modelled by 6 cubic, periodic and stoichiometric cells of 156 atoms, with no surface and no hydrogen of their own. A learned potential cooled each from a melt, at 10 K/ps from 1,900 to 700 K, at no pressure. 2 more of this film's cells were dropped for beginning to crystallise. r²SCAN relaxed the cells to zero pressure, though a cube keeps a shear stress of about 1 GPa, and aged them: it put a vacancy (neutral, and +2) or a proton at each O, or a hydride beside each metal atom, relaxed, undid that and relaxed again, and kept any form that was over 0.04 eV lower with no O–O or metal–metal bond. A wider search can still find lower ones. A sputtered or ALD film isn't made so, and its structure may differ.", "known_errors": "At 14 sites of seven such defects in two compositions, r²SCAN's search was repeated with about twice the starts and paths. Two, of F and Cl in an O's place, found lower starts and hadn't ended. Of the others' 14 lowest barriers, eight stayed within 0.05 eV, and six fell, by 3 to 23%, so a lower hop is often missed. Converged again in cells four times as large, in r²SCAN at the lower cutoff, 13 barriers moved by 0.06 eV (root mean square; 4% of their mean), and one of them by about 20%. Another, which moves 26 atoms, didn't converge there. At the same structures, 94 r²SCAN barriers, none of them O₂'s, differed in VASP by 0.05 eV (root mean square; 4% of their mean), and the oxide ion's by 9%. Against the RPA at the same structures, 131 barriers of F, Cl, N₂ and the oxide ion differed by 8% in r²SCAN, 4% in HSE06, 5% in DD-PBE0 and 14% in HISS (root mean squares, over their mean of 1.3 eV). These defects' prefactors weren't tested, and nor was the harmonic approximation.", "lab_check": "We know of no measured barrier or rate that is surely this defect's, so these values are unchecked.", "cell": {"atoms": "In12 Ga12 Zn48 O84", "side_Å": 12.49, "film's_density_g/cm³": 5.7}, "site": "cell 1, site 103 (Zn4), an O that was chosen at random, apart from its cell's others", "charges": [{"charge": "+1", "start": {"it_is": "a fluoride ion", "its_anions": [{"atom": "F", "its_metals_(and_how_many_O_each_has)": "Zn at 2.10 Å (3 O), Zn at 2.20 Å (4 O), Zn at 2.29 Å (3 O), Zn at 2.42 Å (3 O)", "Bader_charge_e": -0.81}]}, "search": "18 relaxations at neighbouring places, 15 NEBs and 10 saddles, some of which may be the same", "hops": [{"hop": "F moves to another place", "its_move_Å": 4.78, "its_metals": {"kept": "none", "lost": "Zn4", "gained": "InZn"}, "from_its_site_at_the_start_and_the_end_Å": [0.1, 4.8], "an_O_ends_within_1_Å_of_where_it_was": false, "saddles_on_the_way": 1, "film's_change": {"furthest_move": "F by 4.78 Å", "move_over_0.5_Å": "1 F, 1 O and 1 Zn", "bonds_made": "1 Zn–O"}, "saddle": {"its_unstable_mode_moves_most": "F", "its_anions": [{"atom": "F", "its_metals_(and_how_many_O_each_has)": "Zn at 1.99 Å (4 O), In at 2.26 Å (4 O), Zn at 2.29 Å (4 O), Zn at 2.48 Å (4 O)", "Bader_charge_e": -0.81}], "atoms_within_3.5_Å_of_the_moving_F_xyz": "F 0.00 0.00 0.00; Zn -1.32 -0.14 -1.48; In -0.08 -1.99 1.06; Zn 1.79 0.91 1.11; Zn -1.59 1.72 0.82; O -1.58 -1.93 -0.37; O 1.46 -0.81 1.93; O 0.45 2.34 0.94; O -0.10 1.40 -2.30; O 2.84 0.64 -0.57; Zn 1.78 0.97 -2.16; O -2.88 0.74 -0.31; In 0.16 3.17 -1.06", "imaginary_wavenumber_cm⁻¹": 108}, "end": {"it_is": "a fluoride ion", "its_anions": [{"atom": "F", "its_metals_(and_how_many_O_each_has)": "Zn at 1.98 Å (4 O), In at 2.24 Å (4 O)", "Bader_charge_e": -0.8}]}, "end_over_the_start_eV": {"r²SCAN": 1.41, "HSE06": 1.49, "DD-PBE0": 1.51, "HISS": 1.64, "HSE06, relaxed": 1.48}, "barrier_eV": {"r²SCAN": 2.04, "HSE06": 2.17, "DD-PBE0": 2.19, "HISS": 2.38, "HSE06, relaxed": 2.17}, "barrier's_range_across_methods": {"eV": 0.35, "percent_of_their_mean": 16}, "zero-point_change_eV": -0.03, "rates": {"100 °C": {"prefactor_THz": 49.0, "log10_of_the_rate_per_second": {"r²SCAN": -13.8, "HSE06": -15.7, "DD-PBE0": -15.9, "HISS": -18.5, "HSE06, relaxed": -15.6}, "range_in_decades": 4.7}, "250 °C": {"prefactor_THz": 45.0, "log10_of_the_rate_per_second": {"r²SCAN": -6.0, "HSE06": -7.3, "DD-PBE0": -7.5, "HISS": -9.3, "HSE06, relaxed": -7.3}, "range_in_decades": 3.3}, "400 °C": {"prefactor_THz": 43.0, "log10_of_the_rate_per_second": {"r²SCAN": -1.6, "HSE06": -2.6, "DD-PBE0": -2.8, "HISS": -4.2, "HSE06, relaxed": -2.6}, "range_in_decades": 2.6}}}], "barriers_of_the_other_hops_that_were_found,_in_r²SCAN_at_the_lower_cutoff_eV": [2.31, 2.4, 2.56, 2.89]}], "note_on_the_runs": "A run of rough relaxations has up to four, with the time of all and the steps of the longest.", "run_times": ["rough r²SCAN relaxations of a search, in our DFT code, 5 runs (156 atoms): 339 to 1,457 s each on 4 vCPUs (AMD EPYC, Intel Xeon).", "rough r²SCAN bands, with their saddles and descents, in our DFT code, 15 runs (156 atoms): 284 to 3,087 s each on 4 vCPUs (AMD EPYC, Intel Xeon).", "r²SCAN saddle search and single point, in our DFT code (156 atoms): 249 s on 8 vCPUs (AMD EPYC).", "single points in HSE06, DD-PBE0, HISS, with the search for lower states, in our DFT code, 2 runs (156 atoms): 648 to 759 s each on 16 vCPUs (AMD EPYC, Intel Xeon).", "HSE06 saddle search and single point, in our DFT code (156 atoms): 1,189 s on 16 vCPUs (Intel Xeon).", "r²SCAN relaxation and single point, in our DFT code (156 atoms): 238 s on 8 vCPUs (AMD EPYC).", "HSE06 relaxation and single point, in our DFT code (156 atoms): 362 s on 16 vCPUs (AMD EPYC).", "the whole cell's rough r²SCAN force constants, by finite differences, in our DFT code, 2 runs (156 atoms): 181 to 187 s each on one H100."]}